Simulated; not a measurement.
{"material": "P6₃/mmc GaSe(0001) on Pnma InSbS₃(001)", "family": "junctions of semiconductors and insulators", "design": {"substrate": "InSbS3", "film": "GaSe P6_3/mmc", "fit": 1}, "method": "One abrupt interface between two stoichiometric slabs in vacuum, at 0 K, with the film strained to the substrate. Indices are on the axes of each space group's standard setting. Each crystal was relaxed beforehand in r²SCAN+rVV10 in VASP. The learned potential PET-MAD ranked its faces and endings, and with D3 chose the arrangement, and but for magnetic metals and some other magnets set the film's thinning and inner displacements and each slab's far face, which DFT holds as they are. r²SCAN+rVV10 in our DFT code (PAW, 480 eV, dipole correction) relaxed up to 6 Å on each side of the interface, and the same atoms of each slab alone, for up to three pairs of endings. The values are those of the pair with the highest work of separation less the cost of its two cuts, which is the potential's less what the bare slabs gain in DFT. Band edges are those of the unstrained bulk crystals in HSE06, plus any spin–orbit shift from r²SCAN in VASP, lined up by the atoms' potentials in each slab's middle, and followed to the interface along any field there.", "check_against_measurements": {"summary": "The valence offsets were compared with published measurements on 103 pairs, whatever face was measured, and the conduction offsets on 40, many of them derived from measured gaps. They were 0.91 and 0.93 eV off (root mean square). Half of the valence offsets were within 0.38 eV, but 19 missed by over 1 eV, and the worst by 3.9 eV. Sorted afterwards, those with a face that is said to be made neutral by a partly filled plane, or with a warning of a field, did no better than predicting no change, and those with a gap of over 6 eV were about 1.2 eV off. The work and the dipole are unchecked. About a fifth of the library was added after this comparison: most of its magnets, ordered alloys and semimetals, every crystal of over 24 atoms, and those with Pr, Nd or a noble gas.", "properties": {"valence offset": {"bar": "missed, with a mean error in a change of 0.92 eV, against a bar of 0.35 and 1.76 for predicting no change", "least_change_taken_as_resolved": "0.95 eV"}, "conduction offset": {"bar": "missed, with a mean error in a change of 0.70 eV, against a bar of 0.35 and 1.42 for predicting no change", "least_change_taken_as_resolved": "0.95 eV"}}}, "warnings": ["Nothing tests how far the two crystals would react in time, or whether this interface could be grown. Other faces, endings or oxygen contents can give very different values."], "substrate": {"formula": "InSbS3", "space_group": "Pnma", "lattice_lengths_A": [9.315, 3.827, 13.332], "face": "(001)", "cells_in_the_ending": 1, "outer_planes_before_relaxing": "S, Sb at 0.8 Å, S at 1.2 Å, In at 2.2 Å", "on_the_relaxed_bare_face": "each element's outermost atom lies at a depth of 0.0 Å for S, 0.9 Å for Sb and 2.0 Å for In", "hse06_gap_eV": 2.15, "r2scan_rvv10_gap_without_spin_orbit_coupling_eV": 1.7, "spin_orbit_coupling_included": true, "bare_ionisation_energy_eV": 6.54, "bare_electron_affinity_eV": 4.39}, "film": {"formula": "GaSe", "space_group": "P6_3/mmc", "lattice_lengths_A": [3.757, 3.757, 16.024], "face": "(0001)", "cells_in_the_ending": 1, "outer_planes_before_relaxing": "Se, Ga at 1.2 Å", "on_the_relaxed_bare_face": "each element's outermost atom lies at a depth of 0.0 Å for Se and 1.2 Å for Ga", "note": "The lattice lengths are the unstrained crystal's, and the bare levels the strained film's.", "hse06_gap_eV": 1.79, "r2scan_rvv10_gap_without_spin_orbit_coupling_eV": 1.41, "spin_orbit_coupling_included": true, "bare_ionisation_energy_eV": 5.4, "bare_electron_affinity_eV": 3.61}, "fit": "6 cells of GaSe(0001) on 2 of InSbS₃(001), with [11-20] along [010], in 71.3 Å² and 132 atoms; the film is strained by +1.8% and −4.6% in the plane and +0.9% along its normal", "values": {"valence_offset_eV": 1.06, "conduction_offset_eV": 0.7, "work_of_separation_J_per_m2": 0.2, "shortest_distance_across_A": 3.37, "interface_dipole_eV": -0.08, "alignment": "staggered (type II), with the lower conduction edge in InSbS₃ and the higher valence edge in GaSe"}, "standard_errors": {}, "definitions": {"valence_offset_eV": "The film's valence edge less the substrate's.", "conduction_offset_eV": "The film's conduction edge less the substrate's.", "work_of_separation_J_per_m2": "The energy to part the interface into two relaxed slabs, with the film still strained.", "shortest_distance_across_A": "The shortest distance between an atom of the substrate and one of the film.", "interface_dipole_eV": "How far joining raises the film's levels against the substrate's, from where a common vacuum level puts them."}, "search": ["the learned potential PET-MAD, with D3's dispersion, relaxed 32 placings, and has a work of separation of 0.23 J/m² for this one", "InSbS₃ ends, before relaxing and in one cell of its face, in S, Sb at 0.8 Å, S at 1.2 Å, In at 2.2 Å", "GaSe ends, before relaxing and in one cell of its face, in Se, Ga at 1.2 Å"], "other_endings": [], "bonding": "shortest distance across 3.37 Å (Se–S, the film's atom first); contacts within 1.17 times their covalent radii and 0.7 Å of both atoms' shortest: none", "structure": {"cell_A": [[3.827, 0.0, 0.0], [0.0, 18.63, 0.0], [0.0, 0.0, 56.0]], "symbols": "S Sb S In S S In S Sb S S Sb S In S S In S Sb S S Sb S In S S In S Sb S S Sb S In S S In S Sb S S Sb S In S S In S Sb S S Sb S In S S In S Sb S Se Ga Ga Se Se Ga Ga Se Se Ga Ga Se Se Ga Ga Se Se Ga Ga Se Se Ga Ga Se Se Ga Ga Se Se Ga Ga Se Se Ga Ga Se Se Ga Ga Se Se Ga Ga Se Se Ga Ga Se Se Ga Ga Se Se Ga Ga Se Se Ga Ga Se Se Ga Ga Se Se Ga Ga Se Se Ga Ga Se", "substrate_atoms": 60, "positions_from_the_learned_potential_A": [[2.87, 7.65, 6.71], [0.96, 9.11, 7.64], [0.96, 4.52, 7.83], [2.87, 5.96, 8.72], [2.87, 1.45, 9.28], [0.96, 7.77, 9.7], [0.96, 3.29, 10.06], [2.88, 4.71, 10.99], [2.87, 0.22, 11.46], [0.96, 1.77, 12.2], [0.96, 6.43, 13.36], [2.87, 4.9, 14.14], [2.87, 0.03, 14.55], [0.96, 7.91, 15.51], [0.96, 3.18, 15.89], [2.87, 6.14, 16.34], [2.87, 1.4, 16.71], [0.96, 9.28, 17.67], [0.96, 4.42, 18.08], [2.87, 2.89, 18.87], [2.87, 7.54, 20.02], [0.96, 9.11, 20.73], [0.96, 4.62, 21.22], [2.87, 6.04, 22.15], [2.87, 1.56, 22.46], [0.96, 7.88, 22.93], [0.96, 3.4, 23.47], [2.87, 4.84, 24.38], [2.86, 0.24, 24.53], [0.95, 1.75, 25.42], [2.87, 16.96, 6.71], [0.96, 18.43, 7.64], [0.96, 13.84, 7.83], [2.87, 15.28, 8.72], [2.87, 10.77, 9.28], [0.96, 17.09, 9.7], [0.96, 12.61, 10.06], [2.88, 14.03, 10.99], [2.87, 9.54, 11.46], [0.96, 11.09, 12.2], [0.96, 15.74, 13.36], [2.87, 14.21, 14.14], [2.87, 9.35, 14.55], [0.96, 17.23, 15.51], [0.96, 12.49, 15.89], [2.87, 15.45, 16.34], [2.87, 10.71, 16.71], [0.96, 18.6, 17.67], [0.96, 13.73, 18.08], [2.87, 12.2, 18.87], [2.87, 16.86, 20.02], [0.96, 18.42, 20.75], [0.96, 13.93, 21.25], [2.87, 15.34, 22.19], [2.87, 10.84, 22.49], [0.96, 17.21, 22.96], [0.96, 12.66, 23.5], [2.88, 14.09, 24.42], [2.87, 9.46, 24.52], [0.95, 10.93, 25.45], [1.15, 12.61, 49.29], [3.06, 11.62, 48.11], [3.06, 11.62, 45.67], [1.15, 12.61, 44.49], [3.06, 11.64, 41.2], [1.15, 12.63, 40.02], [1.15, 12.63, 37.59], [3.06, 11.64, 36.4], [1.14, 12.62, 33.11], [3.06, 11.62, 31.93], [3.06, 11.64, 29.49], [1.15, 12.65, 28.32], [3.06, 15.72, 49.29], [1.15, 14.73, 48.11], [1.15, 14.73, 45.67], [3.06, 15.72, 44.49], [1.15, 14.74, 41.2], [3.06, 15.73, 40.02], [3.06, 15.74, 37.59], [1.15, 14.74, 36.4], [3.06, 15.72, 33.11], [1.15, 14.73, 31.93], [1.15, 14.75, 29.49], [3.06, 15.73, 28.3], [1.15, 0.19, 49.29], [3.06, 17.83, 48.11], [3.06, 17.83, 45.67], [1.15, 0.19, 44.49], [3.06, 17.85, 41.2], [1.15, 0.21, 40.02], [1.15, 0.21, 37.59], [3.06, 17.85, 36.4], [1.14, 0.2, 33.11], [3.06, 17.83, 31.95], [3.07, 17.8, 29.53], [1.16, 0.17, 28.38], [3.06, 3.3, 49.29], [1.15, 2.31, 48.11], [1.15, 2.31, 45.67], [3.06, 3.3, 44.49], [1.15, 2.32, 41.2], [3.06, 3.31, 40.02], [3.06, 3.32, 37.59], [1.15, 2.32, 36.4], [3.06, 3.3, 33.11], [1.14, 2.31, 31.93], [1.14, 2.32, 29.49], [3.05, 3.29, 28.29], [1.15, 6.4, 49.29], [3.06, 5.41, 48.11], [3.06, 5.41, 45.67], [1.15, 6.4, 44.49], [3.06, 5.43, 41.2], [1.15, 6.42, 40.02], [1.15, 6.42, 37.59], [3.06, 5.43, 36.4], [1.14, 6.41, 33.11], [3.06, 5.42, 31.92], [3.05, 5.41, 29.46], [1.14, 6.41, 28.28], [3.06, 9.51, 49.29], [1.15, 8.52, 48.11], [1.15, 8.52, 45.67], [3.06, 9.51, 44.49], [1.15, 8.53, 41.2], [3.06, 9.52, 40.02], [3.06, 9.53, 37.59], [1.15, 8.53, 36.4], [3.06, 9.51, 33.11], [1.14, 8.52, 31.93], [1.14, 8.5, 29.49], [3.05, 9.51, 28.34]], "relaxed_positions_A": [[2.87, 7.65, 6.71], [0.96, 9.11, 7.64], [0.96, 4.52, 7.83], [2.87, 5.96, 8.72], [2.87, 1.45, 9.28], [0.96, 7.77, 9.7], [0.96, 3.29, 10.06], [2.88, 4.71, 10.99], [2.87, 0.22, 11.46], [0.96, 1.77, 12.2], [0.96, 6.43, 13.36], [2.87, 4.9, 14.14], [2.87, 0.03, 14.55], [0.96, 7.91, 15.51], [0.96, 3.18, 15.89], [2.87, 6.14, 16.34], [2.87, 1.4, 16.71], [0.96, 9.28, 17.67], [0.96, 4.42, 18.08], [2.87, 2.89, 18.87], [2.87, 7.54, 20.02], [0.96, 9.11, 20.75], [0.96, 4.62, 21.22], [2.87, 6.04, 22.15], [2.87, 1.56, 22.5], [0.96, 7.87, 22.93], [0.96, 3.41, 23.48], [2.87, 4.85, 24.38], [2.87, 0.26, 24.57], [0.96, 1.77, 25.44], [2.87, 16.96, 6.71], [0.96, 18.43, 7.64], [0.96, 13.84, 7.83], [2.87, 15.28, 8.72], [2.87, 10.77, 9.28], [0.96, 17.09, 9.7], [0.96, 12.61, 10.06], [2.88, 14.03, 10.99], [2.87, 9.54, 11.46], [0.96, 11.09, 12.2], [0.96, 15.74, 13.36], [2.87, 14.21, 14.14], [2.87, 9.35, 14.55], [0.96, 17.23, 15.51], [0.96, 12.49, 15.89], [2.87, 15.45, 16.34], [2.87, 10.71, 16.71], [0.96, 18.6, 17.67], [0.96, 13.73, 18.08], [2.87, 12.2, 18.87], [2.87, 16.86, 20.02], [0.96, 18.41, 20.77], [0.96, 13.92, 21.25], [2.87, 15.34, 22.18], [2.87, 10.84, 22.51], [0.96, 17.19, 22.97], [0.96, 12.65, 23.5], [2.87, 14.09, 24.41], [2.88, 9.47, 24.55], [0.96, 10.94, 25.46], [1.15, 12.61, 49.31], [3.06, 11.62, 48.12], [3.06, 11.62, 45.69], [1.14, 12.61, 44.51], [3.06, 11.63, 41.22], [1.14, 12.63, 40.03], [1.15, 12.63, 37.6], [3.06, 11.64, 36.42], [1.14, 12.61, 33.13], [3.06, 11.62, 31.95], [3.06, 11.64, 29.51], [1.15, 12.65, 28.35], [3.06, 15.72, 49.31], [1.14, 14.73, 48.12], [1.14, 14.73, 45.69], [3.06, 15.72, 44.51], [1.14, 14.74, 41.22], [3.06, 15.73, 40.03], [3.06, 15.73, 37.6], [1.15, 14.74, 36.42], [3.06, 15.72, 33.13], [1.14, 14.74, 31.95], [1.15, 14.75, 29.52], [3.06, 15.72, 28.32], [1.15, 0.19, 49.31], [3.06, 17.83, 48.12], [3.06, 17.83, 45.69], [1.14, 0.19, 44.51], [3.06, 17.84, 41.22], [1.14, 0.21, 40.03], [1.15, 0.21, 37.6], [3.06, 17.85, 36.42], [1.14, 0.19, 33.13], [3.06, 17.83, 31.97], [3.07, 17.8, 29.56], [1.15, 0.16, 28.4], [3.06, 3.3, 49.31], [1.14, 2.31, 48.12], [1.14, 2.31, 45.69], [3.06, 3.3, 44.51], [1.14, 2.32, 41.22], [3.06, 3.31, 40.03], [3.06, 3.31, 37.6], [1.15, 2.32, 36.42], [3.06, 3.3, 33.13], [1.14, 2.31, 31.94], [1.14, 2.32, 29.51], [3.05, 3.29, 28.32], [1.15, 6.4, 49.31], [3.06, 5.41, 48.12], [3.06, 5.41, 45.69], [1.14, 6.4, 44.51], [3.06, 5.42, 41.22], [1.14, 6.42, 40.03], [1.15, 6.42, 37.6], [3.06, 5.43, 36.42], [1.14, 6.4, 33.13], [3.06, 5.42, 31.94], [3.05, 5.41, 29.49], [1.14, 6.41, 28.3], [3.06, 9.51, 49.31], [1.14, 8.52, 48.12], [1.14, 8.52, 45.69], [3.06, 9.51, 44.51], [1.14, 8.53, 41.22], [3.06, 9.52, 40.03], [3.06, 9.52, 37.6], [1.15, 8.53, 36.42], [3.06, 9.51, 33.13], [1.14, 8.52, 31.95], [1.13, 8.5, 29.52], [3.05, 9.51, 28.35]], "largest_force_eV_per_A": 0.026}, "run_times": ["structure search with the learned potential PET-MAD and D3 (132 atoms): 187 s on 16 vCPUs (AMD EPYC).", "r²SCAN+rVV10 potentials and edges of a bulk crystal in our DFT code, 2 runs (8 to 20 atoms): 7 s each on 16 vCPUs (Intel Xeon).", "HSE06 band edges of a bulk crystal in our DFT code, 2 runs (8 to 20 atoms): 7 to 15 s each on 16 vCPUs (AMD EPYC).", "r²SCAN+rVV10 relaxation of a slab in our DFT code, 3 runs (60 to 132 atoms): 85 to 369 s each on 16 vCPUs (AMD EPYC, Intel Xeon).", "r²SCAN+rVV10 single point of a slab in our DFT code, 3 runs (60 to 132 atoms): 36 to 278 s each on 16 vCPUs (AMD EPYC)."]}